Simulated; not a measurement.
{"property": "nucleation of a metal on a surface: a small cluster, flat against heaped", "metal": "Zn", "atoms": 3, "substrate": "α-cristobalite SiO₂(101) with 4.9 F per nm²", "series": ["Zn clusters on α-cristobalite SiO₂(101) with 4.9 F per nm², by the number of atoms", "Clusters of 3 atoms on α-cristobalite SiO₂(101) with 4.9 F per nm², by the metal", "Clusters of 3 Zn atoms, by the substrate"], "slab": "The slab was cut from the bulk crystal, with two sheets of tetrahedra. Its lowest layers are held at the bulk's places, and their cut bonds are capped with H. Its top was annealed with the learned potential PET-MAD-S 1.6, and r²SCAN+rVV10 then chose among several forms. Its cell has 104 atoms.", "method": "Plane-wave PAW DFT, with a dipole correction, a 2×2 k-mesh and 0.03 eV of Gaussian smearing, from which the energies are extrapolated to none. r²SCAN+rVV10 (cutoff 570 eV) chose the structures. PBEsol (510 eV) and rev-vdW-DF2 (510 eV) relaxed those again wherever they give a value, with no wider search. All are on r²SCAN+rVV10's lattice. In the DFT code each final energy had a search for lower electronic states with collinear spins, which doesn't try every magnetic order. There is no spin–orbit, zero-point or thermal term, and no vibrations were calculated. The free atom is in each method's lowest state, which needn't be the real atom's.", "search": "The learned potentials PET-MAD-S v1.6.0 and PET-OMat-S v1.0.0 (with D3) and a third one relaxed 370 random, grown and altered starts, and any that split or came within 4.3 Å of its periodic image was dropped. r²SCAN+rVV10 at 450 eV on a 1×1 k-mesh shifted off Γ began to relax 16 of their low structures, and went on with 10, of which 2 had the full settings. A potential also chose some of the relaxations' steps, but every structure here ends on DFT's own forces (at most 0.06 eV/Å, or 0.08 in the other relaxed methods).", "definitions": "A cluster is heaped if an atom sits on top of others, or stands over 1.2 Å above one and clearly further from the slab, so an upright one counts. Any other is called flat, and can be tilted, puckered or even three-dimensional. Either may be a saddle. One under which a bond of the slab has parted counts apart, as reacted. Reactions, alloying and defects weren't searched for. But for their difference, the energies are of the lower of flat and heaped, and a positive binding is a gain.", "known_errors": "This method missed our own marks against measurements. In r²SCAN+rVV10, dimers' binding on metals had a median error of 47% (0.09 eV; always guessing the measured median gives 34%), too strong in 6 of 14, with the right sign in 10 of 11 changes over 0.1 eV. Lone atoms' binding, nearly all on metals, had a median error of 26% (0.53 eV; always guessing the measured median gives 15%), too strong in 21 of 26, with the right sign in 48 of 62 changes over 0.1 eV. Whether the flat cluster of six is the lower gave the observed wetting in 50 of 59 pairs, and wrongly said 'wets' in 9 and 'does not wet' in 0, while guessing that metals alone are wetted gets 50. No nitride, silica or passivated face was among these. A search of twice the effort from another seed, on 25 random pairs of this sort, ended over 0.1 eV lower for 8 of 129 structures and as much higher for 1 (by at most 1.2 eV, or 11% of that one's binding against free atoms). It found 6 forms that the first hadn't, and missed 3. With a denser mesh (and a metal one layer thicker) or a wider sheet, the binding per atom of 12 clusters of four against free atoms moved by at most 0.09 eV (2%). Heaped less flat moved by at most 0.11 eV (10% of its mean size), but for one case whose new search missed the lowest heap, by 2.0 eV.", "note": "Its flat form's atoms differ in height by 1.4 Å, so that form isn't a level layer.", "energies_eV": {"binding per atom, against lone adatoms": {"r²SCAN+rVV10": 0.13, "PBEsol": 0.18, "rev-vdW-DF2": 0.03}, "binding of the last atom, against a lone adatom": {"r²SCAN+rVV10": 0.31, "PBEsol": 0.41, "rev-vdW-DF2": 0.08}, "energy per atom over the bulk metal": {"r²SCAN+rVV10": 1.42, "PBEsol": 1.37, "rev-vdW-DF2": 0.96}, "binding per atom, against free atoms": {"r²SCAN+rVV10": 0.27, "PBEsol": 0.21, "rev-vdW-DF2": 0.14}}, "agreement_on_the_sign": {"binding per atom, against lone adatoms": "too close to tell, as a value is within 0.04 eV of zero"}, "forms_not_found": {"heaped": "Of the heaped structures that r²SCAN+rVV10 followed, 8 became flat."}, "structures_in_r²SCAN+rVV10": {"surface_cell_ang": [[12.86, 0.0], [-2.05, 12.69]], "flat": {"shape": "planar", "raised_atoms": 0, "distances_between_neighbours_ang": [2.72, 2.72, 2.72], "each_atom's_nearest_in_the_slab_ang": ["F 3.25", "F 3.21", "F 3.34"], "heights_over_the_clean_slab's_highest_atom_but_H_ang": [1.68, 2.63, 1.2], "largest_move_of_a_slab_atom_but_H_ang": 0.06, "bader_charge_e": 0.09, "atoms'_Hirshfeld_moments_muB": [0.0, 0.0, 0.0], "moment_of_the_cell_muB": 0.0, "highest_filled_and_lowest_empty_level_on_the_mesh_from_the_vacuum_eV": [-5.58, -2.62], "binding_within_the_cluster_lifted_off_and_frozen_eV": 0.47, "binding_of_that_frozen_cluster_to_the_slab_eV": 0.33, "distance_to_its_periodic_image_ang": 10.2, "atoms_from_its_middle_ang": ["Zn -0.95 1.24 -0.16", "Zn 1.35 0.14 0.80", "Zn -0.39 -1.38 -0.64"], "nearest_slab_atoms_ang": ["F 1.44 0.85 -2.33", "O -2.62 -0.23 -3.25", "O 1.12 -3.43 -3.24"]}}, "lone_adatom": {"binding_against_the_free_atom_eV": {"r²SCAN+rVV10": 0.14, "PBEsol": 0.03, "rev-vdW-DF2": 0.11}, "in_r²SCAN+rVV10": {"each_atom's_nearest_in_the_slab_ang": ["F 3.54"], "heights_over_the_clean_slab's_highest_atom_but_H_ang": [1.25], "largest_move_of_a_slab_atom_but_H_ang": 0.02, "bader_charge_e": 0.05, "atoms'_Hirshfeld_moments_muB": [0.0], "moment_of_the_cell_muB": 0.0, "highest_filled_and_lowest_empty_level_on_the_mesh_from_the_vacuum_eV": [-6.4, -2.27]}}, "free_atom's_unpaired_electrons": {"r²SCAN+rVV10": 0.0, "PBEsol": 0.0, "rev-vdW-DF2": 0.0, "HSE06+D3(BJ)": 0.0}, "bulk_metal_cohesive_energy_eV": {"r²SCAN+rVV10": 1.69, "PBEsol": 1.58, "rev-vdW-DF2": 1.1}, "clean_slab_in_r²SCAN+rVV10": {"band_edges_from_the_vacuum_on_a_2x2_mesh_through_Gamma_eV": [-9.39, -2.32]}, "other_runs": "Those of the lone adatom, the clean slab and the other references are in this pair's record of two atoms, and each smaller cluster's in its own.", "run_times": ["relaxations with a learned potential, and not DFT, 4 runs (107 atoms): 1 to 18 s each on one shared H100.", "search for a cluster's structures on the learned potential PET-MAD-S v1.6.0 (107 atoms): 686 s on 8 vCPUs (AMD EPYC).", "search for a cluster's structures on the learned potential PET-OMat-S v1.0.0 (107 atoms): 510 s on 8 vCPUs (AMD EPYC).", "r²SCAN+rVV10 points of a first look at a cluster, in the DFT code, 2 runs (107 atoms): 125 to 150 s each on 8 vCPUs (AMD EPYC 9755, Intel Xeon).", "r²SCAN+rVV10 points of a first look at a cluster (first steps chosen on PET-MAD-S v1.6.0, corrected to them), in the DFT code, 6 runs (107 atoms): 111 to 436 s each on 8 vCPUs (AMD EPYC, AMD EPYC 9755, Intel Xeon).", "r²SCAN+rVV10 points of a first look at a cluster (first steps chosen on PET-OMat-S v1.0.0, corrected to them), in the DFT code, 8 runs (107 atoms): 119 to 226 s each on 8 vCPUs (AMD EPYC, AMD EPYC 9755, Intel Xeon).", "r²SCAN+rVV10 points that relax a cluster (first steps chosen on PET-MAD-S v1.6.0, corrected to them), in the DFT code, 5 runs (107 atoms): 90 to 449 s each on 8 vCPUs (AMD EPYC, Intel Xeon).", "r²SCAN+rVV10 points that relax a cluster, in the DFT code (107 atoms): 80 s on 8 vCPUs (AMD EPYC).", "r²SCAN+rVV10 points that relax a cluster (first steps chosen on PET-OMat-S v1.0.0, corrected to them), in the DFT code, 4 runs (107 atoms): 156 to 697 s each on 8 vCPUs (AMD EPYC, Intel Xeon).", "r²SCAN+rVV10 points that relax a cluster, with the search for lower states (first steps chosen on PET-MAD-S v1.6.0, corrected to them), in the DFT code, 2 runs (107 atoms): 157 to 1,194 s each on 16 vCPUs (AMD EPYC, Intel Xeon).", "PBEsol points that relax a cluster, with the search for lower states (first steps chosen on PET-MAD-S v1.6.0, corrected to them), in the DFT code (107 atoms): 65 s on 16 vCPUs (AMD EPYC).", "rev-vdW-DF2 points that relax a cluster, with the search for lower states (first steps chosen on PET-MAD-S v1.6.0, corrected to them), in the DFT code (107 atoms): 145 s on 16 vCPUs (AMD EPYC).", "r²SCAN+rVV10 single points of a cluster lifted off its slab, with the search for lower states, in the DFT code (3 atoms): 78 s on 8 vCPUs (Intel Xeon)."]}